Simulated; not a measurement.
{"series": "Competing phases: rock-salt MO with 2 Mg for M in 16 formula units, with its cations in a quasi-random order, stress-free", "what_changes": "M", "about": "These values are gathered from the members' own records, and the series may have further members that aren't given here. A pair of members is compared in the methods that have both. The methods disagree on it if two put it in opposite orders, each by more than any stated margin, and it's otherwise too close to tell if one is within that margin. Signs are counted likewise. A percentage is null where the mean size is within the margin. Agreement between methods doesn't show that they're right.", "quantities": [{"quantity": "its energy over the compounds into which it could split, in meV per formula unit", "methods_and_checks": ["DFT in VASP at 0 K, in small ordered cells, from structures that the learned potential PET-MAD proposed. Each functional has its own relaxations, but for HSE06, which is on the r²SCAN+rVV10 structures. For such cells it has no check against measurements. A doped cell is one arrangement in one shape of cell, either of which can decide the sign of a change."], "members": [{"member": "Ba", "r²SCAN+rVV10": 205.2, "PBEsol": 174.4, "LDA": 187.1, "HSE06": 183.7}, {"member": "Ca", "r²SCAN+rVV10": 90.0, "PBEsol": 75.4, "LDA": 78.5, "HSE06": 89.6}, {"member": "Sr", "r²SCAN+rVV10": 185.9, "PBEsol": 162.0, "LDA": 172.1, "HSE06": 178.3}], "agreement": {"margin": 1.5, "all methods": {"on_each_member's_sign": {"agree": 3, "disagree": 0}, "on_each_pair's_order": {"agree": 3, "disagree": 0}}, "PBEsol against r²SCAN+rVV10": {"on_each_member's_sign": {"agree": 3, "disagree": 0}, "on_each_pair's_order": {"agree": 3, "disagree": 0}, "mean_difference": -23.1, "mean_absolute_difference_as_percent_of_the_mean_size": 14.4, "mean_absolute_difference_in_changes_between_members_as_percent_of_their_mean_size": 14.1}, "LDA against r²SCAN+rVV10": {"on_each_member's_sign": {"agree": 3, "disagree": 0}, "on_each_pair's_order": {"agree": 3, "disagree": 0}, "mean_difference": -14.5, "mean_absolute_difference_as_percent_of_the_mean_size": 9.0, "mean_absolute_difference_in_changes_between_members_as_percent_of_their_mean_size": 5.7}, "HSE06 against r²SCAN+rVV10": {"on_each_member's_sign": {"agree": 3, "disagree": 0}, "on_each_pair's_order": {"agree": 3, "disagree": 0}, "mean_difference": -9.83, "mean_absolute_difference_as_percent_of_the_mean_size": 6.1, "mean_absolute_difference_in_changes_between_members_as_percent_of_their_mean_size": 18.3}}}]}